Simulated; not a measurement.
{"formula": "AgTe2F9", "space_group": "P-1", "property": "Bader charges", "method": {"name": "r²SCAN, with Bader's analysis of the density", "program": "our DFT code", "known_error": "In our tests on over 100 crystals, our DFT code's and VASP's mean charges of an element differed by 0.01 e in the median, and by about 0.3 e at most, in perchlorates, where our DFT code's match a calculation with all the electrons."}, "notes": ["Sites are numbered by element in the order of the structure's list, and are given only where an element's atoms differ by 0.05 e or more.", "A Bader charge is not an oxidation state: in a salt it's usually smaller, and in an alloy it also counts how the atoms share the space.", "Our own script averages the atoms' charges, and gives any maximum of the density on a bond between two like atoms of a non-metal or metalloid to those atoms.", "The values leave out spin–orbit coupling.", "The remaining notes are on the crystal's structure and ground state.", "r²SCAN puts Cu's and Ag's filled d levels too high, so such a compound's gap is typically 1 to 2 eV too narrow, and can close.", "With spin–orbit coupling a gap in r²SCAN is usually too narrow, so it needn't be nearer the real one than the gap without."], "values": {"mean_charges_e": {"Ag": 0.87, "Te": 2.78, "F": -0.71}, "charges_of_unlike_sites_e": {"F1": -0.73, "F2": -0.69, "F3": -0.72, "F4": -0.74, "F5": -0.73, "F6": -0.73, "F7": -0.69, "F8": -0.71, "F9": -0.69}, "mean_basin_volumes_Å3": {"Ag": 18.6, "Te": 16.1, "F": 14.2}}, "structure": {"cell": {"a": 4.638, "b": 9.09, "c": 9.272, "alpha": 110.75, "beta": 95.39, "gamma": 97.08}, "sites": [["Ag", "2i", 0.1264, 0.2481, 0.0476], ["Te", "2i", 0.1461, 0.424, 0.6968], ["Te", "2i", 0.3837, 0.9634, 0.6948], ["F", "2i", 0.0491, 0.4078, 0.3356], ["F", "2i", 0.1405, 0.5647, 0.1701], ["F", "2i", 0.1617, 0.9642, 0.8689], ["F", "2i", 0.2013, 0.7304, 0.4512], ["F", "2i", 0.2235, 0.2529, 0.7801], ["F", "2i", 0.2763, 0.0513, 0.4203], ["F", "2i", 0.3401, 0.8876, 0.1414], ["F", "2i", 0.3603, 0.5907, 0.8884], ["F", "2i", 0.478, 0.2049, 0.2636]], "relaxed_in": "r²SCAN", "starting_structure": "a guess, made by putting other elements into another crystal's structure, and relaxing or resizing it with learned potentials"}, "ground_state": {"method": "r²SCAN", "program": "our DFT code", "energy_above_hull_meV_per_atom": 0, "magnetic_order": "none"}, "run_times": {"this_property": ["Our DFT code, r²SCAN single point with Bader charges (24 atoms, 128 k-points): 27 s on 16 vCPUs (AMD EPYC)."]}}